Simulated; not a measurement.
{"material": "P6₃/m Si₃N₄(10-10) on I222 Ag₂BaSnSe₄(100)", "family": "junctions of semiconductors and insulators", "design": {"substrate": "Ag2BaSnSe4", "film": "Si3N4", "fit": 1}, "method": "One abrupt interface between two stoichiometric slabs in vacuum, at 0 K, with the film strained to the substrate. Indices are on the axes of each space group's standard setting. Each crystal was relaxed beforehand in r²SCAN+rVV10 in VASP. The learned potential PET-MAD ranked its faces and endings, and with D3 chose the arrangement, and but for magnetic metals and some other magnets set the film's thinning and inner displacements and each slab's far face, which DFT holds as they are. r²SCAN+rVV10 in our DFT code (PAW, 480 eV, dipole correction) relaxed up to 6 Å on each side of the interface, and the same atoms of each slab alone, for up to three pairs of endings. The values are those of the pair with the highest work of separation less the cost of its two cuts, which is the potential's less what the bare slabs gain in DFT. Band edges are those of the unstrained bulk crystals in HSE06, plus any spin–orbit shift from r²SCAN in VASP, lined up by the atoms' potentials in each slab's middle, and followed to the interface along any field there.", "check_against_measurements": {"summary": "The valence offsets were compared with published measurements on 103 pairs, whatever face was measured, and the conduction offsets on 40, many of them derived from measured gaps. They were 0.91 and 0.93 eV off (root mean square). Half of the valence offsets were within 0.38 eV, but 19 missed by over 1 eV, and the worst by 3.9 eV. Sorted afterwards, those with a face that is said to be made neutral by a partly filled plane, or with a warning of a field, did no better than predicting no change, and those with a gap of over 6 eV were about 1.2 eV off. The work and the dipole are unchecked. About a fifth of the library was added after this comparison: most of its magnets, ordered alloys and semimetals, every crystal of over 24 atoms, and those with Pr, Nd or a noble gas.", "properties": {"valence offset": {"bar": "missed, with a mean error in a change of 0.92 eV, against a bar of 0.35 and 1.76 for predicting no change", "least_change_taken_as_resolved": "0.95 eV"}, "conduction offset": {"bar": "missed, with a mean error in a change of 0.70 eV, against a bar of 0.35 and 1.42 for predicting no change", "least_change_taken_as_resolved": "0.95 eV"}}}, "warnings": ["Nothing tests how far the two crystals would react in time, or whether this interface could be grown. Other faces, endings or oxygen contents can give very different values."], "caution": "Some of these results are doubtful; see the notes after them.", "substrate": {"formula": "Ag2BaSnSe4", "space_group": "I222", "lattice_lengths_A": [7.139, 7.479, 8.349], "face": "(100)", "cells_in_the_ending": 1, "outer_planes_before_relaxing": "Se₂, Ag₂BaSn at 1.5 Å, Se₂ at 2.9 Å", "on_the_relaxed_bare_face": "each element's outermost atom lies at a depth of 0.0 Å for Se, 1.3 Å for Sn, 1.6 Å for Ag and 1.7 Å for Ba", "hse06_gap_eV": 0.87, "r2scan_rvv10_gap_without_spin_orbit_coupling_eV": 0.39, "spin_orbit_coupling_included": true, "bare_ionisation_energy_eV": 4.88, "bare_electron_affinity_eV": 4.01}, "film": {"formula": "Si3N4", "space_group": "P6_3/m", "lattice_lengths_A": [7.597, 7.597, 2.903], "face": "(10-10)", "cells_in_the_ending": 1, "outer_planes_before_relaxing": "Si, N₃ at 0.6 Å, Si at 1.1 Å, Si at 1.5 Å", "on_the_relaxed_bare_face": "each element's outermost atom lies at a depth of 0.0 Å for N and 0.1 Å for Si", "note": "The lattice lengths are the unstrained crystal's, and the bare levels the strained film's.", "hse06_gap_eV": 5.79, "r2scan_rvv10_gap_without_spin_orbit_coupling_eV": 4.97, "spin_orbit_coupling_included": false, "bare_ionisation_energy_eV": 7.76, "bare_electron_affinity_eV": 1.97}, "fit": "3 cells of Si₃N₄(10-10) on 1 of Ag₂BaSnSe₄(100), with [1-210] along [010], in 62.4 Å² and 182 atoms; the film is strained by −1.6% and −4.1% in the plane and +1.8% along its normal", "values": {"valence_offset_eV": -1.19, "conduction_offset_eV": 3.73, "work_of_separation_J_per_m2": 1.25, "shortest_distance_across_A": 1.84, "interface_dipole_eV": 1.69, "alignment": "straddling (type I), with the lower conduction edge in Ag₂BaSnSe₄ and the higher valence edge in Ag₂BaSnSe₄"}, "standard_errors": {"valence_offset_eV": 0.11, "conduction_offset_eV": 0.11, "interface_dipole_eV": 0.11}, "definitions": {"valence_offset_eV": "The film's valence edge less the substrate's.", "conduction_offset_eV": "The film's conduction edge less the substrate's.", "work_of_separation_J_per_m2": "The energy to part the interface into two relaxed slabs, with the film still strained.", "shortest_distance_across_A": "The shortest distance between an atom of the substrate and one of the film.", "interface_dipole_eV": "How far joining raises the film's levels against the substrate's, from where a common vacuum level puts them.", "standard_errors": "Rough allowances for tied endings, a field in a slab, charge in r²SCAN's bands or a semimetal's gap on the k-mesh. They aren't statistical, and leave out the method's own error."}, "search": ["the learned potential PET-MAD, with D3's dispersion, relaxed 32 placings, and has a work of separation of 1.29 J/m² for this one", "Ag₂BaSnSe₄ ends, before relaxing and in one cell of its face, in Se₂, Ag₂BaSn at 1.5 Å, Se₂ at 2.9 Å", "Si₃N₄ ends, before relaxing and in one cell of its face, in Si, N₃ at 0.6 Å, Si at 1.1 Å, Si at 1.5 Å"], "other_endings": [], "bonding": "shortest distance across 1.84 Å (N–Se, the film's atom first); contacts within 1.17 times their covalent radii and 0.7 Å of both atoms' shortest: N–Se 1.6 per nm² at 1.84 Å, Si–Se 1.6 per nm² at 2.32 Å, Si–Ag 3.2 per nm² at 2.47 Å, N–Ba 4.8 per nm² at 2.54–3.15 Å", "structure": {"cell_A": [[7.479, 0.0, 0.0], [0.0, 8.349, 0.0], [0.0, 0.0, 57.6]], "symbols": "Se Se Ag Ag Ba Sn Se Se Se Se Ag Ag Ba Sn Se Se Se Se Ag Ag Ba Sn Se Se Se Se Ag Ag Ba Sn Se Se Se Se Ag Ag Ba Sn Se Se Se Se Ag Ag Ba Sn Se Se Se Se Ag Ag Ba Sn Se Se Si N N N Si Si N N Si Si N N N Si Si N N N Si Si N N Si Si N N N Si Si N N N Si Si N N Si Si N N N Si Si N N N Si Si N N Si Si N N N Si Si N N N Si Si N N Si Si N N N Si Si N N N Si Si N N Si Si N N N Si Si N N N Si Si N N Si Si N N N Si Si N N N Si Si N N Si Si N N N Si Si N N N Si Si N N Si Si N N N Si", "substrate_atoms": 56, "positions_from_the_learned_potential_A": [[5.2, 1.6, 6.81], [2.29, 6.76, 6.8], [7.22, 1.43, 8.45], [0.27, 6.92, 8.45], [3.73, 4.18, 8.48], [3.74, 0.0, 8.08], [2.15, 1.39, 9.6], [5.33, 6.96, 9.6], [1.54, 5.63, 10.5], [5.93, 2.73, 10.5], [3.79, 6.74, 11.81], [3.68, 1.62, 11.82], [7.48, 0.0, 11.97], [7.48, 4.18, 11.87], [6.0, 5.63, 13.34], [1.48, 2.72, 13.34], [5.22, 1.45, 13.98], [2.26, 6.9, 13.98], [0.0, 2.68, 15.45], [0.0, 5.67, 15.45], [3.74, 4.17, 15.45], [3.74, 0.0, 15.45], [2.26, 1.45, 16.91], [5.22, 6.9, 16.91], [1.48, 5.63, 17.55], [6.0, 2.72, 17.55], [3.74, 6.86, 19.02], [3.74, 1.49, 19.02], [0.0, 0.0, 19.02], [0.0, 4.17, 19.02], [6.0, 5.63, 20.48], [1.48, 2.72, 20.48], [5.22, 1.45, 21.12], [2.26, 6.9, 21.12], [0.0, 2.68, 22.59], [0.0, 5.67, 22.59], [3.74, 4.17, 22.59], [3.74, 0.0, 22.59], [2.26, 1.45, 24.05], [5.22, 6.9, 24.05], [1.48, 5.63, 24.69], [6.0, 2.72, 24.69], [3.96, 6.58, 26.18], [3.78, 1.64, 26.12], [0.01, 8.27, 26.27], [7.46, 4.19, 26.19], [6.1, 5.54, 27.86], [1.47, 2.67, 27.52], [4.95, 1.42, 28.4], [2.38, 6.4, 28.11], [0.59, 3.21, 29.95], [0.27, 5.91, 29.98], [4.0, 3.61, 30.74], [3.23, 8.29, 29.5], [0.66, 0.43, 30.15], [4.44, 6.83, 31.23], [0.45, 1.87, 50.77], [4.42, 3.27, 50.8], [7.09, 3.26, 50.79], [2.04, 1.87, 50.55], [2.97, 3.26, 50.09], [5.63, 3.26, 49.71], [5.9, 1.87, 48.73], [2.98, 3.26, 48.34], [3.05, 1.87, 47.36], [6.01, 1.87, 46.99], [6.84, 3.26, 46.5], [1.72, 1.87, 46.28], [4.43, 1.87, 46.33], [0.91, 3.26, 45.76], [4.21, 1.86, 44.61], [0.69, 3.26, 44.05], [3.39, 3.25, 44.08], [5.76, 1.86, 43.87], [6.59, 3.25, 43.38], [2.06, 3.26, 43.0], [2.1, 1.86, 42.01], [6.76, 3.26, 41.66], [6.8, 1.87, 40.67], [2.26, 1.87, 40.29], [3.1, 3.26, 39.79], [5.46, 1.87, 39.59], [0.68, 1.87, 39.62], [4.65, 3.26, 39.06], [0.47, 1.86, 37.91], [4.42, 3.26, 37.35], [7.12, 3.25, 37.42], [2.01, 1.86, 37.17], [2.84, 3.25, 36.66], [5.8, 3.24, 36.32], [5.86, 1.86, 35.32], [2.98, 3.24, 34.95], [3.15, 1.87, 33.9], [5.93, 1.87, 33.56], [6.85, 3.26, 33.13], [1.76, 1.88, 32.81], [4.43, 1.88, 32.85], [0.88, 3.28, 32.4], [0.45, 4.65, 50.77], [4.42, 6.05, 50.8], [7.09, 6.04, 50.79], [2.04, 4.65, 50.55], [2.97, 6.04, 50.09], [5.63, 6.04, 49.71], [5.9, 4.65, 48.73], [2.98, 6.04, 48.34], [3.05, 4.65, 47.36], [6.01, 4.65, 46.99], [6.84, 6.04, 46.5], [1.72, 4.65, 46.28], [4.43, 4.65, 46.33], [0.91, 6.04, 45.76], [4.21, 4.64, 44.61], [0.69, 6.04, 44.05], [3.39, 6.04, 44.08], [5.76, 4.65, 43.87], [6.59, 6.04, 43.38], [2.06, 6.04, 43.0], [2.1, 4.65, 42.01], [6.76, 6.04, 41.66], [6.8, 4.65, 40.67], [2.26, 4.65, 40.29], [3.1, 6.05, 39.79], [5.46, 4.65, 39.59], [0.68, 4.65, 39.62], [4.65, 6.04, 39.06], [0.47, 4.64, 37.91], [4.42, 6.04, 37.35], [7.12, 6.04, 37.42], [2.01, 4.64, 37.18], [2.84, 6.04, 36.68], [5.8, 6.04, 36.33], [5.91, 4.65, 35.37], [2.97, 6.03, 34.96], [3.15, 4.63, 33.97], [5.99, 4.64, 33.65], [6.9, 6.03, 33.18], [1.82, 4.63, 32.82], [4.48, 4.66, 33.0], [0.92, 6.0, 32.37], [0.45, 7.43, 50.77], [4.42, 0.49, 50.8], [7.09, 0.48, 50.79], [2.04, 7.43, 50.55], [2.97, 0.48, 50.09], [5.63, 0.48, 49.71], [5.9, 7.43, 48.73], [2.98, 0.48, 48.34], [3.05, 7.43, 47.36], [6.01, 7.43, 46.99], [6.84, 0.48, 46.5], [1.72, 7.44, 46.28], [4.43, 7.43, 46.33], [0.91, 0.48, 45.76], [4.21, 7.43, 44.61], [0.69, 0.48, 44.05], [3.39, 0.47, 44.08], [5.76, 7.43, 43.87], [6.59, 0.47, 43.38], [2.06, 0.47, 43.0], [2.1, 7.43, 42.01], [6.76, 0.48, 41.66], [6.8, 7.43, 40.67], [2.26, 7.44, 40.29], [3.1, 0.48, 39.79], [5.46, 7.44, 39.59], [0.68, 7.43, 39.62], [4.65, 0.48, 39.06], [0.47, 7.43, 37.91], [4.42, 0.48, 37.34], [7.12, 0.47, 37.4], [2.01, 7.43, 37.17], [2.84, 0.47, 36.65], [5.79, 0.48, 36.31], [5.84, 7.43, 35.34], [2.99, 0.47, 34.92], [3.06, 7.41, 33.97], [6.05, 7.43, 33.64], [6.86, 0.48, 33.12], [1.77, 7.41, 32.82], [4.47, 7.42, 32.98], [0.92, 0.47, 32.43]], "relaxed_positions_A": [[5.2, 1.6, 6.81], [2.29, 6.76, 6.8], [7.22, 1.43, 8.45], [0.27, 6.92, 8.45], [3.73, 4.18, 8.48], [3.74, 0.0, 8.08], [2.15, 1.39, 9.6], [5.33, 6.96, 9.6], [1.54, 5.63, 10.5], [5.93, 2.73, 10.5], [3.79, 6.74, 11.81], [3.68, 1.62, 11.82], [7.48, 0.0, 11.97], [7.48, 4.18, 11.87], [6.0, 5.63, 13.34], [1.48, 2.72, 13.34], [5.22, 1.45, 13.98], [2.26, 6.9, 13.98], [0.0, 2.68, 15.45], [0.0, 5.67, 15.45], [3.74, 4.17, 15.45], [3.74, 0.0, 15.45], [2.26, 1.45, 16.91], [5.22, 6.9, 16.91], [1.48, 5.63, 17.55], [6.0, 2.72, 17.55], [3.74, 6.86, 19.02], [3.74, 1.49, 19.02], [0.0, 0.0, 19.02], [0.0, 4.17, 19.02], [6.0, 5.63, 20.48], [1.48, 2.72, 20.48], [5.22, 1.45, 21.12], [2.26, 6.9, 21.12], [0.0, 2.68, 22.59], [0.0, 5.67, 22.59], [3.74, 4.17, 22.59], [3.74, 0.0, 22.59], [2.26, 1.45, 24.05], [5.22, 6.9, 24.05], [1.48, 5.63, 24.69], [6.0, 2.72, 24.69], [3.95, 6.65, 26.17], [3.8, 1.6, 26.12], [0.01, 8.26, 26.24], [7.47, 4.18, 26.18], [6.1, 5.54, 27.86], [1.46, 2.65, 27.52], [5.0, 1.43, 28.38], [2.43, 6.37, 28.14], [0.54, 3.21, 29.93], [0.22, 5.93, 29.97], [4.0, 3.59, 30.75], [3.29, 8.28, 29.5], [0.69, 0.48, 30.12], [4.44, 6.79, 31.23], [0.45, 1.87, 50.76], [4.42, 3.28, 50.8], [7.08, 3.27, 50.79], [2.04, 1.87, 50.55], [2.97, 3.27, 50.09], [5.62, 3.27, 49.71], [5.9, 1.87, 48.73], [2.97, 3.27, 48.34], [3.04, 1.87, 47.36], [6.0, 1.87, 46.99], [6.84, 3.27, 46.5], [1.72, 1.88, 46.28], [4.42, 1.87, 46.33], [0.9, 3.27, 45.76], [4.2, 1.87, 44.61], [0.69, 3.27, 44.05], [3.38, 3.26, 44.08], [5.75, 1.87, 43.87], [6.58, 3.26, 43.38], [2.05, 3.26, 43.0], [2.09, 1.87, 42.01], [6.75, 3.27, 41.66], [6.79, 1.87, 40.67], [2.26, 1.88, 40.29], [3.09, 3.27, 39.79], [5.46, 1.88, 39.59], [0.68, 1.87, 39.62], [4.64, 3.27, 39.06], [0.46, 1.87, 37.91], [4.42, 3.26, 37.35], [7.11, 3.26, 37.41], [2.0, 1.86, 37.16], [2.84, 3.26, 36.66], [5.79, 3.25, 36.31], [5.85, 1.87, 35.31], [2.97, 3.25, 34.94], [3.14, 1.88, 33.89], [5.93, 1.87, 33.56], [6.85, 3.26, 33.13], [1.76, 1.9, 32.78], [4.43, 1.87, 32.85], [0.87, 3.29, 32.38], [0.45, 4.66, 50.76], [4.42, 6.06, 50.8], [7.08, 6.05, 50.79], [2.04, 4.66, 50.55], [2.97, 6.05, 50.09], [5.62, 6.05, 49.71], [5.9, 4.66, 48.73], [2.97, 6.05, 48.34], [3.04, 4.66, 47.36], [6.0, 4.66, 46.99], [6.84, 6.05, 46.5], [1.72, 4.66, 46.28], [4.42, 4.66, 46.33], [0.9, 6.05, 45.76], [4.2, 4.65, 44.61], [0.69, 6.05, 44.05], [3.38, 6.04, 44.08], [5.75, 4.65, 43.87], [6.58, 6.04, 43.38], [2.05, 6.05, 43.0], [2.09, 4.65, 42.01], [6.75, 6.05, 41.66], [6.79, 4.66, 40.67], [2.26, 4.66, 40.29], [3.09, 6.05, 39.79], [5.46, 4.66, 39.59], [0.68, 4.66, 39.62], [4.64, 6.05, 39.06], [0.46, 4.65, 37.91], [4.41, 6.05, 37.35], [7.11, 6.05, 37.41], [2.0, 4.65, 37.17], [2.83, 6.04, 36.67], [5.79, 6.04, 36.33], [5.9, 4.65, 35.37], [2.96, 6.04, 34.95], [3.14, 4.65, 33.96], [5.99, 4.66, 33.64], [6.92, 6.04, 33.17], [1.83, 4.64, 32.78], [4.48, 4.68, 33.0], [0.93, 6.01, 32.33], [0.45, 7.44, 50.76], [4.42, 0.49, 50.8], [7.08, 0.48, 50.79], [2.04, 7.44, 50.55], [2.97, 0.48, 50.09], [5.62, 0.48, 49.71], [5.9, 7.44, 48.73], [2.97, 0.48, 48.34], [3.04, 7.44, 47.36], [6.0, 7.44, 46.99], [6.84, 0.48, 46.5], [1.72, 7.44, 46.28], [4.42, 7.44, 46.33], [0.9, 0.49, 45.76], [4.2, 7.43, 44.61], [0.69, 0.48, 44.05], [3.38, 0.48, 44.08], [5.75, 7.44, 43.87], [6.58, 0.48, 43.38], [2.05, 0.48, 43.0], [2.09, 7.44, 42.01], [6.75, 0.48, 41.66], [6.79, 7.44, 40.67], [2.26, 7.44, 40.29], [3.09, 0.49, 39.79], [5.46, 7.44, 39.59], [0.68, 7.44, 39.62], [4.64, 0.49, 39.06], [0.46, 7.43, 37.91], [4.41, 0.48, 37.34], [7.11, 0.48, 37.4], [2.0, 7.44, 37.16], [2.84, 0.48, 36.65], [5.79, 0.49, 36.31], [5.84, 7.44, 35.33], [2.98, 0.48, 34.91], [3.07, 7.42, 33.96], [6.06, 7.43, 33.63], [6.87, 0.49, 33.12], [1.78, 7.43, 32.8], [4.48, 7.42, 32.96], [0.93, 0.48, 32.43]], "largest_force_eV_per_A": 0.018}, "notes_on_the_results": {"warnings": ["The slab of Si₃N₄ carries a field, by which its levels are put 0.76 eV higher at the interface than in its middle. The values are less sure for that.", "Alone, the slab of Si₃N₄ has states deep in its gap, as a face that isn't fully reconstructed does. Its bare levels, the dipole and the work may therefore be far from a real surface's, and so may the line-up where the crystals hardly bond.", "The joined cell has next to no gap in r²SCAN, so the offsets depend on how the states there are filled.", "The joined cell has rearranged, moving an atom of Se in Ag₂BaSnSe₄ by 2.1 Å, and another search could end elsewhere.", "Alone, the slab of Ag₂BaSnSe₄ has rearranged, moving an atom of Ag by 1.3 Å. Its bare levels are that slab's, and the work is measured against it."]}, "run_times": ["structure search with the learned potential PET-MAD and D3 (182 atoms): 659 s on 16 vCPUs (AMD EPYC).", "r²SCAN+rVV10 potentials and edges of a bulk crystal in our DFT code, 2 runs (8 to 14 atoms): 7 to 8 s each on 16 vCPUs (AMD EPYC).", "HSE06 band edges of a bulk crystal in our DFT code, 2 runs (8 to 14 atoms): 12 to 16 s each on 16 vCPUs (AMD EPYC).", "r²SCAN+rVV10 relaxation of a slab in our DFT code, 3 runs (56 to 182 atoms): 18 to 537 s each on 16 vCPUs (AMD EPYC, Intel Xeon).", "r²SCAN+rVV10 single point of a slab in our DFT code, 3 runs (56 to 182 atoms): 146 to 528 s each on 16 vCPUs (Intel Xeon)."]}